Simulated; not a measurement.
{"formula": "MnAs3", "space_group": "Pnma", "property": "magnetocrystalline anisotropy and orbital moments", "method": {"name": "r²SCAN with spin–orbit coupling, in the projected form, by second variation, summed by tetrahedra, without the spins' canting", "program": "dft", "known_error": "On 20 ferromagnetic metals in our tests, given their measured structures and orders, it had the measured easy direction for 16 and the anisotropy constant within a factor of two for 10, but another order can reverse its sign. r²SCAN has no unique form for spins that can tilt. On 60 random magnets with small cells, in the DFT code but with smearing, older PAW data and coarser k-meshes, the spin–orbit part in its multicollinear form, which we trust less, differed from the projected form's by a median of 21%, and had the other sign for 6."}, "notes": ["These values belong to the calculated collinear order, which may well not be the real one, and another order would have others.", "The anisotropy field is 2K/M, the magnetic hardness is √(K/μ₀M²), and the bound on the energy product is for a coercivity as large as that field.", "The anisotropy is for 0 K, and includes the dipolar energy. We haven't tested the orbital moments against measurements.", "An element's sites are numbered as they come in the structure.", "The remaining notes are on the crystal's structure and ground state.", "r²SCAN can give a metal moments that are too large, or that the real one lacks, and can choose the wrong order."], "caution": "The crystal's structure or ground state is in some doubt; see the notes after the results.", "values": {"anisotropy_constant_MJ_per_m3": 0.4, "anisotropy_energy_meV_per_magnetic_atom": 0.21, "easy_axis": "a", "hard_axis": "b", "direction_is_clear_of_the_k_point_error": true, "anisotropy_field_T": 2.0, "magnetic_hardness_parameter": 1.41, "bound_on_the_energy_product_kJ_per_m3": 51, "spin_magnetisation_T": 0.51, "orbital_moments_μB": {"spins along a": {"Mn": 0.018, "As2": 0.006, "As3": 0.004}, "spins along c": {"Mn": 0.017, "As2": 0.006, "As3": 0.002}}}, "structure": {"cell": {"a": 16.505, "b": 3.879, "c": 5.148}, "sites": [["Mn", "4c", 0.1587, 0.25, 0.1639], ["As", "4c", 0.013, 0.25, 0.3484], ["As", "4c", 0.2988, 0.25, 0.9623], ["As", "4c", 0.3804, 0.25, 0.361]], "relaxed_in": "r²SCAN", "starting_structure": "a guess, made by putting other elements into a known structure and scaling its cell"}, "ground_state": {"method": "r²SCAN", "program": "dft", "energy_above_hull_meV_per_atom": 66, "magnetic_order": "ferromagnetic", "kind_of_order_is_decided_in_this_method": false}, "notes_on_the_results": {"notes": ["Spin–orbit coupling is added to the collinear state by second variation. In r²SCAN the spin moments within atomic spheres are Mn 3.67, As2 −0.15 μB.", "The easiest direction is a. Spins along c cost 0.207 meV per magnetic atom more, and along b, the hardest, 0.229. The barrier between the first two is K = 0.40 MJ/m³, to within about 0.02 from the k-points and how they are summed.", "In meV per magnetic atom, the energy along c less that along a is made of +0.229 from spin–orbit coupling in second variation with smearing, −0.017 from removing the smearing and −0.004 from the dipolar fields between the atoms (without a sample's shape). Half the change in each element's spin–orbit energy is Mn +0.051, As +0.172. That splits what two elements cause together equally between them, and would add up to the first part if second order were exact.", "Orbital moments are means over a site's atoms, projected on orthogonalised (Löwdin) atomic orbitals, in second variation, and positive where parallel to the atom's spin.", "The dipolar part is summed over the spin density of the run without spin–orbit coupling. It leaves out each atom's field on itself, taking an atom to be all the points that lie nearest to it. With touching spheres as the atoms, it would be −0.005 meV per magnetic atom, in place of −0.004.", "In its projected form, r²SCAN sees the spin density only along the direction that is being tested, so a tilt of the spins away from that direction has no exchange field. Symmetry lets the spins cant when they lie along some of these directions. The projected form leaves out the energy of that canting, which can exceed the whole anisotropy, and reverse its sign.", "The finest k-mesh has 1,152 points. The directions' energies are summed on it by tetrahedra, which have no smearing but converge more slowly with the k-mesh. The density, the spin and orbital moments and the elements' shares have a Gaussian smearing of 0.1 eV. The PAW data and the cutoff, of 528 eV, are the defaults of the DFT code.", "The remaining notes are on the crystal's structure and ground state.", "The magnetic order is undecided, since the lowest states are too close to rank with confidence."]}, "run_times": {"this_property": ["r²SCAN single point (16 atoms, 144 k-points, spin-polarised): 82 s on 8 vCPUs (Intel Xeon).", "NumPy and SciPy, dipolar sum over the spin density: 14 s on 8 vCPUs (Intel Xeon).", "r²SCAN single point with force-theorem magnetic anisotropy, continued from the converged state (16 atoms, 144 k-points, 1,152-point k-mesh for the non-self-consistent bands, spin-polarised): 10 min on 8 vCPUs (Intel Xeon).", "Together these used 93 vCPU-minutes."]}}